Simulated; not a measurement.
{"series": "Adsorption of compounds of Zr on GaN(0001), with NH₂ on three in four of the top Ga atoms and NH₃ on the rest", "what_changes": "the ligands", "about": "These values are gathered from the members' own records, and the series may have further members that aren't given here. A pair of members is compared in the methods that have both. The methods disagree on it if two put it in opposite orders, each by more than any stated margin, and it's otherwise too close to tell if one is within that margin. Signs are counted likewise. A percentage is null where the mean size is within the margin. Agreement between methods doesn't show that they're right.", "quantities": [{"quantity": "adsorption energy, in eV", "methods_and_checks": ["Plane-wave PAW DFT, with one adsorbate in a periodic slab's cell. A learned potential proposed the poses, r²SCAN+rVV10 relaxed the best, and the other functionals took its lowest structure, which they relaxed again on metals and left as it was elsewhere, so another form may be lower in them. Each value is for the lowest structure found in which the adsorbate stays whole, counted from the clean slab and the free adsorbate, and is negative for binding. A member that reacted in every start, or in effect in its lowest structure, is missing. Reactions weren't searched for and no barrier was calculated, so a member with no remark on a lower product may be only metastable too. Members can also differ in their cell, as each one's coverage shows, and unlike surfaces in their slab's thickness and in how fully they're ended."], "members": [{"member": "ZrCl4", "note": "1.0 per nm²; Zr bonded to the surface's N at 2.32 Å, hydrogen-bonded; its class is unchecked against measurements", "r²SCAN+rVV10": -1.69, "rev-vdW-DF2": -1.33, "RPBE-D3": -1.39, "HSE06-D3": -1.97, "ωB97M-V": -1.83}, {"member": "Zr(NMe2)4", "note": "1.0 per nm²; no bond to the surface; its class is unchecked against measurements", "r²SCAN+rVV10": -0.83, "rev-vdW-DF2": -0.64, "RPBE-D3": -0.75, "HSE06-D3": -0.82, "ωB97M-V": -0.9}, {"member": "ZrCp(NMe2)3", "note": "1.0 per nm²; no bond to the surface; its class is unchecked against measurements", "r²SCAN+rVV10": -0.8, "rev-vdW-DF2": -0.65, "RPBE-D3": -0.75, "HSE06-D3": -0.82, "ωB97M-V": -0.9}, {"member": "Zr(NEtMe)4", "note": "1.0 per nm²; no bond to the surface; without the slab its periodic images attract it by 0.09 eV in r²SCAN+rVV10; its class is unchecked against measurements. ", "r²SCAN+rVV10": -0.95, "rev-vdW-DF2": -0.81, "RPBE-D3": -0.91, "HSE06-D3": -1.0, "ωB97M-V": -1.05}], "agreement": {"margin": 0.05, "all methods": {"on_each_member's_sign": {"agree": 4, "disagree": 0}, "on_each_pair's_order": {"agree": 5, "disagree": 0, "too_close_to_tell": 1}}, "rev-vdW-DF2 against r²SCAN+rVV10": {"on_each_member's_sign": {"agree": 4, "disagree": 0}, "on_each_pair's_order": {"agree": 5, "disagree": 0, "too_close_to_tell": 1}, "mean_difference": 0.21, "mean_absolute_difference_as_percent_of_the_mean_size": 19.7, "mean_absolute_difference_in_changes_between_members_as_percent_of_their_mean_size": 25.1}, "RPBE-D3 against r²SCAN+rVV10": {"on_each_member's_sign": {"agree": 4, "disagree": 0}, "on_each_pair's_order": {"agree": 5, "disagree": 0, "too_close_to_tell": 1}, "mean_difference": 0.117, "mean_absolute_difference_as_percent_of_the_mean_size": 11.0, "mean_absolute_difference_in_changes_between_members_as_percent_of_their_mean_size": 29.0}, "HSE06-D3 against r²SCAN+rVV10": {"on_each_member's_sign": {"agree": 4, "disagree": 0}, "on_each_pair's_order": {"agree": 5, "disagree": 0, "too_close_to_tell": 1}, "mean_difference": -0.085, "mean_absolute_difference_as_percent_of_the_mean_size": 8.4, "mean_absolute_difference_in_changes_between_members_as_percent_of_their_mean_size": 32.3}, "ωB97M-V against r²SCAN+rVV10": {"on_each_member's_sign": {"agree": 4, "disagree": 0}, "on_each_pair's_order": {"agree": 5, "disagree": 0, "too_close_to_tell": 1}, "mean_difference": -0.103, "mean_absolute_difference_as_percent_of_the_mean_size": 9.6, "mean_absolute_difference_in_changes_between_members_as_percent_of_their_mean_size": 7.5}}}]}